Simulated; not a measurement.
{"property": "local vibrational modes of a defect", "host": "silicon", "formula": "Si", "defect": "C on a site of Si paired with an interstitial Cl", "symbol": "C_Si–Cl_i", "charge": "+1", "space_group_of_the_host": "Fd-3m", "series": ["Local modes of C on a site of Si paired with another defect, in silicon", "Local modes of C_Si–Cl_i in silicon, by charge", "Local modes of C_Si–Cl_i(+1) across hosts"], "method": "Every value is calculated by DFT, and not measured, in the plane-wave PAW program VASP 6.6.1, and is in the meta-GGA r²SCAN unless it's under another method's name. The cell has 216 sites, on the lattice of r²SCAN in our DFT code, with one mean-value k-point, a cutoff of 500 eV and the PAW files C_GW_new, Cl_GW and Si. Its charge has a uniform background, and its forces no correction for that. Each run began with a rough one in PBEsol, from neutral atoms, whose mismatch in charge can set off a BRMIX warning there. The form and spin that it starts from were the lowest at this charge in HSE06, in a search of many sites, shapes and spins in our DFT code, on an earlier build, in which this charge is stable for some Fermi levels. That leaves out states whose carrier spreads into the host's bands. Such a search misses a lower form in about 4% of cases. r²SCAN relaxed that start, and moved each light atom (C#1 and Cl#2) by ±0.02 Å along three axes. The other force constants began as the perfect supercell's in r²SCAN, with guessed springs for new bonds. Those that a local mode needs were then calculated, by further moves along it, until at least 95% of it lay along calculated moves. That analysis is by our own code. To compare methods, r²SCAN, the screened hybrid HSE06 and the GGAs PBEsol and RPBE were each set to relax the defect in a cell of 64 sites with one k-point, and to move it there along the highest of those modes, up to three (only the highest of a degenerate set), allowing for a small change in their shape. All keep that one lattice. Each method's own would change its values. There is no dispersion term, spin–orbit coupling, temperature or zero-point expansion of the lattice.", "lab_check": "For modes of heavier atoms, r²SCAN passed a check against 45 measured lines in semiconductors, with none in an oxide. It found no mode for one. Its harmonic values of the rest were 2.0% off on average and 9% at worst, and its changes between defects in one host were 8% off, with the right sign in 269 of the 270 that were over 3%. HSE06 was about 2% off, and PBEsol and RPBE 3 to 4% too low. Over both H and heavier atoms, 45 isotope shifts were 4.6% off. Most of the measured lines were read in abstracts, reviews and tables, and no mode in a gap of the host's bands was among them.", "known_error": "In four defects in silicon, a 2×2×2 k-mesh changed the local modes in this cell by at most 1.3%. But it changed the two of H beside Pt by 6% and 25%, and H beside Ag didn't converge on it, so a defect with a deep level and a soft bond can be much further off. Harder PAW files at 950 eV changed 115 defects' modes by 0.5% on average and 7% at most. Moving every atom changed three defects' by at most 0.2%. A mode near a band's edge can count as local in one cell and not in another, and one can be missed if it's weakly localised, above all in a gap, or if it lies mostly on a displaced neighbour. Under 1,000 cm⁻¹ HSE06's values, which come from its forces, are now and then rough. ", "definitions": "A local mode here lies outside the perfect crystal's phonon bands (over 1% above their top, or in a gap and 2.5% clear of them), and has at least 30% of its kinetic energy on the light atoms and their neighbours. The defect's other atoms may have modes of their own, which are given apart, and only where they were calculated and lie over 2% above the bands. The point group is that of the atoms within about 3 Å of the defect, to 0.05 Å. Modes that it makes degenerate are given as one, at their mean, since the cell's shape and its k-points can split them, and can lower the point group too. Wavenumbers are harmonic unless they're called anharmonic, and are for each element's commonest isotope. Whether a mode shows in infrared absorption or Raman scattering isn't calculated. A light atom's force constants and own wavenumbers are with every other atom held, along its three principal axes, and aren't lines of a spectrum. Its quartiles are those of the wavenumbers among which its kinetic energy along that axis is shared once all atoms move. Inside the host's bands these are rough, since they rest mostly on the perfect crystal's force constants, and are no sharp lines. A small v is a vacancy.", "structure_in_r²SCAN": {"shape": "One C lies on a 4-fold site of Si, with 4 Si at 1.93 to 2.04 Å. One Cl lies between the sites, with 2 Si at 2.13 to 2.16 Å. Those two atoms are 3.21 Å apart. Of the host's other atoms, these have drawn apart: Si–Si from 2.36 to 4.01 Å.", "point_group": "C1", "atoms_Å": {"C#1": "0.000 0.000 0.000", "Cl#2": "-2.666 -0.682 1.654", "Si#3": "-0.860 -1.492 0.864", "Si#4": "1.151 -1.152 -1.173", "Si#5": "1.071 1.185 1.247", "Si#6": "-1.278 1.180 -1.059", "Si#7": "-3.296 0.529 3.325"}, "largest_force_left_eV/Å": 0.006}, "electrons_in_r²SCAN": {"net_spin_μB": 0, "least_gap_within_one_spin_at_the_k_point_eV": 1.0, "energies_of_other_net_spins_above_it_unrelaxed_with_64_sites_and_one_k_point_eV": {"2 μB": 1.17}}, "top_of_the_host's_phonon_bands_in_r²SCAN": "519 cm⁻¹, from the force constants of a perfect cell of 216 sites.", "local_modes": [{"r²SCAN_wavenumber_cm⁻¹": 670, "degeneracy": 1, "lies": "29% above the host's phonon bands", "motion": "It mainly stretches Si#3–C#1.", "shares_of_its_kinetic_energy": {"C#1": 0.79, "Si#3": 0.16}, "moves_for_a_longest_of_1": {"C#1": "0.37 0.87 -0.32", "Si#3": "-0.14 -0.22 0.14", "Si#4": "-0.01 -0.07 0.01", "Si#5": "-0.04 -0.07 0.00", "Si#6": "-0.01 -0.07 0.03"}, "changes_of_bonds_with_those_moves": {"C#1–Si#3": 1.28, "C#1–Si#4": 0.13, "C#1–Si#5": -0.57, "C#1–Si#6": -0.49}, "direction_of_C#1's_move": "25° from a ⟨111⟩ direction", "isotopes_in_r²SCAN": [{"change": "¹³C in place of ¹²C at C#1", "wavenumber_cm⁻¹": 650, "shift_cm⁻¹": -20.7}, {"change": "³⁰Si in place of ²⁸Si at Si#3", "wavenumber_cm⁻¹": 667, "shift_cm⁻¹": -3.6}], "by_method_with_64_sites_and_one_k_point_cm⁻¹": {"r²SCAN": 653, "HSE06": 667, "PBEsol": 643, "RPBE": 641}, "methods'_range_as_%_of_their_mean": 4.0}, {"r²SCAN_wavenumber_cm⁻¹": 590, "degeneracy": 1, "lies": "14% above the host's phonon bands", "motion": "It mainly stretches Si#4–C#1.", "shares_of_its_kinetic_energy": {"C#1": 0.79, "Si#4": 0.13, "Si#5": 0.02, "Si#6": 0.02}, "moves_for_a_longest_of_1": {"C#1": "-0.69 0.48 0.54", "Si#4": "0.18 -0.09 -0.17", "Si#5": "0.07 -0.06 -0.06", "Si#6": "0.08 -0.06 -0.04"}, "changes_of_bonds_with_those_moves": {"C#1–Si#3": -0.18, "C#1–Si#4": 1.24, "C#1–Si#5": -0.28, "C#1–Si#6": -0.49}, "direction_of_C#1's_move": "9° from a ⟨111⟩ direction", "isotopes_in_r²SCAN": [{"change": "¹³C in place of ¹²C at C#1", "wavenumber_cm⁻¹": 572, "shift_cm⁻¹": -18.2}, {"change": "³⁰Si in place of ²⁸Si at Si#4", "wavenumber_cm⁻¹": 588, "shift_cm⁻¹": -2.5}], "by_method_with_64_sites_and_one_k_point_cm⁻¹": {"r²SCAN": 603, "HSE06": 623, "PBEsol": 607, "RPBE": 598}, "methods'_range_as_%_of_their_mean": 4.1}, {"r²SCAN_wavenumber_cm⁻¹": 581, "degeneracy": 1, "lies": "12% above the host's phonon bands", "shares_of_its_kinetic_energy": {"C#1": 0.76, "Si#5": 0.07, "Si#6": 0.05, "Si#3": 0.04, "Si#4": 0.03}, "moves_for_a_longest_of_1": {"C#1": "-0.63 -0.03 -0.78", "Si#3": "0.10 -0.02 0.11", "Si#4": "0.07 0.00 0.11", "Si#5": "0.13 0.04 0.14", "Si#6": "0.11 -0.02 0.13"}, "changes_of_bonds_with_those_moves": {"C#1–Si#4": -0.14, "C#1–Si#5": 1.0, "C#1–Si#6": -0.93}, "direction_of_C#1's_move": "6° from a ⟨110⟩ direction", "isotopes_in_r²SCAN": [{"change": "¹³C in place of ¹²C at C#1", "wavenumber_cm⁻¹": 564, "shift_cm⁻¹": -17.1}], "by_method_with_64_sites_and_one_k_point_cm⁻¹": {"r²SCAN": 579, "HSE06": 594, "PBEsol": 584, "RPBE": 580}, "methods'_range_as_%_of_their_mean": 2.4}], "light_atoms_in_r²SCAN": [{"atom": "C#1", "neighbours_Å": {"Si#3": 1.927, "Si#4": 2.007, "Si#5": 2.026, "Si#6": 2.036}, "principal_axes": [{"axis": "-0.42 -0.84 0.34", "force_constant_eV/Å²": 16.5, "own_wavenumber_cm⁻¹": 612, "quartiles_cm⁻¹": [670, 670, 670]}, {"axis": "-0.72 0.54 0.44", "force_constant_eV/Å²": 13.2, "own_wavenumber_cm⁻¹": 546, "quartiles_cm⁻¹": [590, 590, 590]}, {"axis": "0.56 0.06 0.83", "force_constant_eV/Å²": 12.6, "own_wavenumber_cm⁻¹": 534, "quartiles_cm⁻¹": [580, 580, 580]}]}, {"atom": "Cl#2", "neighbours_Å": {"Si#3": 2.132, "Si#7": 2.157}, "angle_between_them_°": 138, "principal_axes": [{"axis": "-0.61 0.53 0.59", "force_constant_eV/Å²": 21.0, "own_wavenumber_cm⁻¹": 404, "quartiles_cm⁻¹": [220, 460, 490]}, {"axis": "0.78 0.25 0.58", "force_constant_eV/Å²": 6.25, "own_wavenumber_cm⁻¹": 220, "quartiles_cm⁻¹": [130, 170, 230]}, {"axis": "-0.16 -0.81 0.56", "force_constant_eV/Å²": 0.97, "own_wavenumber_cm⁻¹": 87, "quartiles_cm⁻¹": [60, 60, 60]}]}], "bonds_by_method_with_64_sites_and_one_k_point_Å": {"C#1–Si#3": {"r²SCAN": 1.935, "HSE06": 1.934, "PBEsol": 1.94, "RPBE": 1.945}, "mean from Cl#2 to Si#3 and Si#7": {"r²SCAN": 2.14, "HSE06": 2.141, "PBEsol": 2.169, "RPBE": 2.169}}, "host_crystal": {"primitive_cell_Å": ["0.0000 2.7221 -2.7221", "-2.7221 -2.7221 0.0000", "0.0000 2.7221 2.7221"], "supercell_matrices": {"216 sites": [[-3, -6, -3], [-3, 0, 3], [-3, 0, -3]], "64 sites": [[-2, -4, -2], [-2, 0, 2], [-2, 0, -2]]}}, "run_times": ["r²SCAN relaxation, force constants and local modes, in VASP, in the main cell (217 atoms): 8,799 s on 32 vCPUs (AMD EPYC).", "r²SCAN relaxation and displacements, in VASP, in the small cell (65 atoms): 527 s on 16 vCPUs (AMD EPYC).", "HSE06 relaxation and displacements, in VASP, in the small cell (65 atoms): 678 s on 16 vCPUs (AMD EPYC).", "PBEsol relaxation and displacements, in VASP, in the small cell (65 atoms): 134 s on 16 vCPUs (Intel Xeon).", "RPBE relaxation and displacements, in VASP, in the small cell (65 atoms): 130 s on 16 vCPUs (Intel Xeon).", "r²SCAN single point at another spin, in VASP, in the small cell (65 atoms): 63 s on 16 vCPUs (AMD EPYC)."]}